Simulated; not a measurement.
{"material": "P2₁/c Ba₂TiO₄(10-1) on Fm-3m NdN(100)", "family": "junctions of semiconductors and insulators", "design": {"substrate": "NdN", "film": "Ba2TiO4", "fit": 1}, "method": "One abrupt interface between two stoichiometric slabs in vacuum, at 0 K, with the film strained to the substrate. Indices are on the axes of each space group's standard setting. Each crystal was relaxed beforehand in r²SCAN+rVV10 in VASP. The learned potential PET-MAD ranked its faces and endings, and with D3 chose the arrangement, and but for magnetic metals and some other magnets set the film's thinning and inner displacements and each slab's far face, which DFT holds as they are. r²SCAN+rVV10 in our DFT code (PAW, 480 eV, dipole correction) relaxed up to 6 Å on each side of the interface, and the same atoms of each slab alone, for up to three pairs of endings. The values are those of the pair with the highest work of separation less the cost of its two cuts, which is the potential's less what the bare slabs gain in DFT. Band edges are those of the unstrained bulk crystals in HSE06, plus any spin–orbit shift from r²SCAN in VASP, lined up by the atoms' potentials in each slab's middle, and followed to the interface along any field there.", "check_against_measurements": {"summary": "The valence offsets were compared with published measurements on 103 pairs, whatever face was measured, and the conduction offsets on 40, many of them derived from measured gaps. They were 0.91 and 0.93 eV off (root mean square). Half of the valence offsets were within 0.38 eV, but 19 missed by over 1 eV, and the worst by 3.9 eV. Sorted afterwards, those with a face that is said to be made neutral by a partly filled plane, or with a warning of a field, did no better than predicting no change, and those with a gap of over 6 eV were about 1.2 eV off. The work and the dipole are unchecked. About a fifth of the library was added after this comparison: most of its magnets, ordered alloys and semimetals, every crystal of over 24 atoms, and those with Pr, Nd or a noble gas.", "properties": {"valence offset": {"bar": "missed, with a mean error in a change of 0.92 eV, against a bar of 0.35 and 1.76 for predicting no change", "least_change_taken_as_resolved": "0.95 eV"}, "conduction offset": {"bar": "missed, with a mean error in a change of 0.70 eV, against a bar of 0.35 and 1.42 for predicting no change", "least_change_taken_as_resolved": "0.95 eV"}}}, "warnings": ["The 4f electrons of Nd are held in the core, as for a trivalent atom, by pslibrary's PAW files with an added f projector that was set by agreement with VASP.", "In real NdN, 4f levels can lie inside this gap, which may then be narrower, and neither code has them.", "Only those faces of Ba₂TiO₄ that have small cells were tried, so it may have one of lower energy.", "Nothing tests how far the two crystals would react in time, or whether this interface could be grown. Other faces, endings or oxygen contents can give very different values."], "caution": "Some of these results are doubtful; see the notes after them.", "substrate": {"formula": "NdN", "space_group": "Fm-3m", "lattice_lengths_A": [5.144, 5.144, 5.144], "face": "(100)", "cells_in_the_ending": 1, "outer_planes_before_relaxing": "NdN, NdN at 2.6 Å", "on_the_relaxed_bare_face": "each element's outermost atom lies at a depth of 0.0 Å for Nd and 0.1 Å for N", "hse06_gap_eV": 0.5, "r2scan_rvv10_gap_without_spin_orbit_coupling_eV": 0.09, "spin_orbit_coupling_included": true, "bare_ionisation_energy_eV": 3.61, "bare_electron_affinity_eV": 3.12}, "film": {"formula": "Ba2TiO4", "space_group": "P2_1/c", "lattice_lengths_A": [6.095, 7.654, 11.82], "face": "(10-1)", "cells_in_the_ending": 1, "outer_planes_before_relaxing": "O₂, O₂ at 1.2 Å, Ba₄Ti₂ at 1.5 Å, O₂ at 1.8 Å (the cut goes through a plane of O₄, and leaves it partly filled, with O₂)", "on_the_relaxed_bare_face": "each element's outermost atom lies at a depth of 0.0 Å for O, 0.5 Å for Ba and 1.3 Å for Ti", "note": "The lattice lengths are the unstrained crystal's, and the bare levels the strained film's.", "hse06_gap_eV": 5.76, "r2scan_rvv10_gap_without_spin_orbit_coupling_eV": 4.77, "spin_orbit_coupling_included": true, "bare_ionisation_energy_eV": 5.98, "bare_electron_affinity_eV": 0.21}, "fit": "1 cell of Ba₂TiO₄(10-1) on 6 of NdN(100), with [010] along [011], in 79.4 Å² and 192 atoms; the film is strained by +4.0% and −4.9% in the plane and +0.9% along its normal", "values": {"valence_offset_eV": -2.85, "conduction_offset_eV": 2.42, "work_of_separation_J_per_m2": 1.12, "shortest_distance_across_A": 2.19, "interface_dipole_eV": -0.48, "alignment": "straddling (type I), with the lower conduction edge in NdN and the higher valence edge in NdN"}, "standard_errors": {}, "definitions": {"valence_offset_eV": "The film's valence edge less the substrate's.", "conduction_offset_eV": "The film's conduction edge less the substrate's.", "work_of_separation_J_per_m2": "The energy to part the interface into two relaxed slabs, with the film still strained.", "shortest_distance_across_A": "The shortest distance between an atom of the substrate and one of the film.", "interface_dipole_eV": "How far joining raises the film's levels against the substrate's, from where a common vacuum level puts them."}, "search": ["the learned potential PET-MAD, with D3's dispersion, relaxed 32 placings, and has a work of separation of 1.11 J/m² for this one", "NdN ends, before relaxing and in one cell of its face, in NdN, NdN at 2.6 Å", "Ba₂TiO₄ ends, before relaxing and in one cell of its face, in O₂, O₂ at 1.2 Å, Ba₄Ti₂ at 1.5 Å, O₂ at 1.8 Å (the cut goes through a plane of O₄, and leaves it partly filled, with O₂)", "the potential has no spin, and was given La in place of Nd"], "other_endings": [], "bonding": "shortest distance across 2.19 Å (Ti–N, the film's atom first); contacts within 1.17 times their covalent radii and 0.7 Å of both atoms' shortest: Ti–N 2.5 per nm² at 2.19–2.69 Å, O–Nd 7.6 per nm² at 2.28–2.67 Å, Ba–N 5.0 per nm² at 3.00–3.12 Å", "structure": {"cell_A": [[7.275, 0.0, 0.0], [0.0, 10.913, 0.0], [0.0, 0.0, 53.76]], "symbols": "Nd N Nd N Nd N Nd N Nd N Nd N Nd N Nd N Nd N Nd N Nd N Nd N Nd N Nd N Nd N Nd N Nd N Nd N Nd N Nd N Nd N Nd N Nd N Nd N Nd N Nd N Nd N Nd N Nd N Nd N Nd N Nd N Nd N Nd N Nd N Nd N Nd N Nd N Nd N Nd N Nd N Nd N Nd N Nd N Nd N Nd N Nd N Nd N Nd N Nd N Nd N Nd N Nd N Nd N O O O O Ba Ba Ti Ti Ba Ba O O O O O O O O Ba Ba Ti Ti Ba Ba O O O O O O O O Ba Ba Ti Ti Ba Ba O O O O O O O O Ba Ba Ti Ti Ba Ba O O O O O O O O Ba Ba Ti Ti Ba Ba O O O O O O O O Ba Ba Ti Ti Ba Ba O O O O", "substrate_atoms": 108, "positions_from_the_learned_potential_A": [[0.0, 0.0, 6.6], [1.82, 1.81, 6.72], [1.82, 1.82, 9.2], [7.27, 0.0, 9.1], [0.0, 0.0, 11.86], [1.82, 1.82, 11.86], [1.82, 1.82, 14.43], [0.0, 10.91, 14.43], [0.0, 0.0, 17.0], [1.82, 1.82, 17.0], [1.82, 1.82, 19.57], [0.0, 0.0, 19.57], [0.0, 0.0, 22.15], [1.82, 1.82, 22.15], [1.83, 1.82, 24.77], [7.27, 10.9, 24.85], [7.27, 0.08, 27.41], [1.88, 1.8, 27.2], [0.0, 3.64, 6.6], [1.82, 5.45, 6.72], [1.82, 5.46, 9.2], [7.27, 3.64, 9.1], [7.28, 3.64, 11.86], [1.82, 5.46, 11.86], [1.82, 5.46, 14.43], [0.0, 3.64, 14.43], [0.0, 3.64, 17.0], [1.82, 5.46, 17.0], [1.82, 5.46, 19.57], [7.28, 3.64, 19.57], [0.0, 3.64, 22.15], [1.82, 5.46, 22.15], [1.82, 5.44, 24.78], [7.27, 3.64, 24.75], [0.02, 3.65, 27.39], [1.82, 5.47, 27.32], [0.0, 7.28, 6.6], [1.82, 9.09, 6.72], [1.82, 9.09, 9.2], [7.27, 7.28, 9.1], [7.28, 7.28, 11.86], [1.82, 9.09, 11.86], [1.82, 9.09, 14.43], [0.0, 7.28, 14.43], [0.0, 7.28, 17.0], [1.82, 9.09, 17.0], [1.82, 9.09, 19.57], [7.28, 7.28, 19.57], [0.0, 7.28, 22.15], [1.82, 9.09, 22.15], [1.82, 9.09, 24.82], [0.01, 7.31, 24.84], [7.25, 7.27, 27.42], [1.83, 9.07, 27.53], [3.64, 0.0, 6.6], [5.45, 1.81, 6.72], [5.46, 1.82, 9.2], [3.64, 0.0, 9.1], [3.64, 10.91, 11.86], [5.46, 1.82, 11.86], [5.46, 1.82, 14.43], [3.64, -0.0, 14.43], [3.64, 0.0, 17.0], [5.46, 1.82, 17.0], [5.46, 1.82, 19.57], [3.64, 10.91, 19.57], [3.64, 0.0, 22.15], [5.46, 1.82, 22.15], [5.45, 1.82, 24.79], [3.65, 10.88, 24.85], [3.61, 0.0, 27.43], [5.45, 1.8, 27.33], [3.64, 3.64, 6.6], [5.45, 5.45, 6.72], [5.46, 5.46, 9.2], [3.64, 3.64, 9.1], [3.64, 3.64, 11.86], [5.46, 5.46, 11.86], [5.46, 5.46, 14.43], [3.64, 3.64, 14.43], [3.64, 3.64, 17.0], [5.46, 5.46, 17.0], [5.46, 5.46, 19.57], [3.64, 3.64, 19.57], [3.64, 3.64, 22.15], [5.46, 5.46, 22.15], [5.46, 5.45, 24.78], [3.64, 3.64, 24.77], [3.65, 3.62, 27.42], [5.52, 5.47, 27.21], [3.64, 7.28, 6.6], [5.45, 9.09, 6.72], [5.46, 9.09, 9.2], [3.64, 7.28, 9.1], [3.64, 7.28, 11.86], [5.46, 9.09, 11.86], [5.46, 9.09, 14.43], [3.64, 7.28, 14.43], [3.64, 7.28, 17.0], [5.46, 9.09, 17.0], [5.46, 9.09, 19.57], [3.64, 7.28, 19.57], [3.64, 7.28, 22.15], [5.46, 9.09, 22.15], [5.45, 9.09, 24.83], [3.63, 7.29, 24.85], [3.63, 7.18, 27.41], [5.47, 9.13, 27.5], [5.02, 0.17, 47.16], [1.48, 9.03, 46.96], [1.72, 6.11, 45.95], [0.4, 1.46, 46.38], [0.37, 3.96, 45.78], [2.59, 0.29, 46.06], [2.25, 7.84, 45.84], [5.97, 1.03, 45.91], [6.17, 8.87, 46.7], [4.02, 4.99, 45.41], [4.08, 7.8, 45.84], [5.21, 2.6, 45.37], [5.91, 10.69, 44.55], [1.79, 8.48, 44.2], [6.31, 5.36, 44.18], [2.25, 3.59, 44.08], [2.67, 0.69, 43.29], [3.86, 6.22, 43.04], [4.09, 9.08, 43.0], [1.42, 6.16, 42.82], [1.96, 2.31, 42.8], [5.59, 6.0, 42.65], [5.1, 2.21, 42.71], [0.39, 10.13, 42.6], [0.24, 2.09, 42.47], [6.32, 7.63, 42.24], [5.98, 4.81, 41.34], [2.76, 2.79, 41.21], [5.3, 10.7, 41.2], [2.06, 8.68, 41.08], [1.7, 5.91, 40.11], [0.54, 0.51, 39.93], [0.39, 3.37, 39.82], [2.95, 0.37, 39.73], [2.44, 7.54, 39.72], [6.08, 0.31, 39.63], [6.58, 7.49, 39.61], [4.03, 4.47, 39.52], [4.18, 7.34, 39.42], [5.34, 1.93, 39.23], [5.71, 10.07, 38.28], [1.65, 8.05, 38.15], [6.39, 5.06, 38.13], [2.35, 3.03, 38.01], [2.71, 0.27, 37.04], [3.87, 5.77, 36.86], [4.02, 8.64, 36.76], [1.46, 5.63, 36.67], [1.97, 1.89, 36.65], [5.61, 5.58, 36.57], [5.1, 1.84, 36.54], [0.38, 9.74, 36.46], [0.23, 1.7, 36.35], [6.35, 7.2, 36.17], [5.98, 4.43, 35.21], [2.76, 2.41, 35.08], [5.3, 10.33, 35.07], [2.06, 8.3, 34.94], [1.68, 5.71, 33.39], [0.59, 0.17, 33.96], [0.38, 3.0, 33.76], [2.98, 0.08, 33.48], [2.64, 7.3, 33.56], [6.18, 10.83, 33.55], [6.58, 7.11, 33.47], [3.99, 4.11, 33.5], [4.25, 6.72, 33.94], [5.46, 1.56, 33.1], [6.08, 9.57, 32.22], [2.57, 8.36, 32.05], [5.77, 5.04, 31.89], [2.06, 2.19, 31.96], [3.27, 0.25, 30.19], [4.11, 6.3, 29.82], [4.59, 8.8, 30.36], [1.86, 5.31, 30.5], [2.13, 1.69, 30.23], [5.79, 5.57, 30.16], [5.53, 2.0, 30.44], [0.94, 9.35, 30.43], [0.48, 0.91, 29.85], [6.91, 7.02, 30.12], [6.84, 4.11, 29.66], [3.14, 3.18, 29.72]], "relaxed_positions_A": [[0.0, 0.0, 6.6], [1.82, 1.81, 6.72], [1.82, 1.82, 9.2], [7.27, 0.0, 9.1], [0.0, 0.0, 11.86], [1.82, 1.82, 11.86], [1.82, 1.82, 14.43], [0.0, 10.91, 14.43], [0.0, 0.0, 17.0], [1.82, 1.82, 17.0], [1.82, 1.82, 19.57], [0.0, 0.0, 19.57], [0.0, 0.0, 22.15], [1.82, 1.82, 22.15], [1.82, 1.82, 24.72], [7.29, 10.92, 24.73], [7.23, 0.09, 27.26], [1.9, 1.81, 27.17], [0.0, 3.64, 6.6], [1.82, 5.45, 6.72], [1.82, 5.46, 9.2], [7.27, 3.64, 9.1], [7.28, 3.64, 11.86], [1.82, 5.46, 11.86], [1.82, 5.46, 14.43], [0.0, 3.64, 14.43], [0.0, 3.64, 17.0], [1.82, 5.46, 17.0], [1.82, 5.46, 19.57], [7.28, 3.64, 19.57], [0.0, 3.64, 22.15], [1.82, 5.46, 22.15], [1.82, 5.44, 24.7], [7.25, 3.65, 24.68], [0.04, 3.65, 27.27], [1.84, 5.47, 27.15], [0.0, 7.28, 6.6], [1.82, 9.09, 6.72], [1.82, 9.09, 9.2], [7.27, 7.28, 9.1], [7.28, 7.28, 11.86], [1.82, 9.09, 11.86], [1.82, 9.09, 14.43], [0.0, 7.28, 14.43], [0.0, 7.28, 17.0], [1.82, 9.09, 17.0], [1.82, 9.09, 19.57], [7.28, 7.28, 19.57], [0.0, 7.28, 22.15], [1.82, 9.09, 22.15], [1.81, 9.11, 24.72], [-0.03, 7.28, 24.76], [7.28, 7.31, 27.24], [1.85, 9.04, 27.34], [3.64, 0.0, 6.6], [5.45, 1.81, 6.72], [5.46, 1.82, 9.2], [3.64, 0.0, 9.1], [3.64, 10.91, 11.86], [5.46, 1.82, 11.86], [5.46, 1.82, 14.43], [3.64, 0.0, 14.43], [3.64, 0.0, 17.0], [5.46, 1.82, 17.0], [5.46, 1.82, 19.57], [3.64, 10.91, 19.57], [3.64, 0.0, 22.15], [5.46, 1.82, 22.15], [5.46, 1.84, 24.71], [3.61, 10.89, 24.76], [3.62, 0.0, 27.26], [5.46, 1.81, 27.17], [3.64, 3.64, 6.6], [5.45, 5.45, 6.72], [5.46, 5.46, 9.2], [3.64, 3.64, 9.1], [3.64, 3.64, 11.86], [5.46, 5.46, 11.86], [5.46, 5.46, 14.43], [3.64, 3.64, 14.43], [3.64, 3.64, 17.0], [5.46, 5.46, 17.0], [5.46, 5.46, 19.57], [3.64, 3.64, 19.57], [3.64, 3.64, 22.15], [5.46, 5.46, 22.15], [5.46, 5.45, 24.71], [3.65, 3.65, 24.69], [3.63, 3.6, 27.26], [5.55, 5.43, 27.4], [3.64, 7.28, 6.6], [5.45, 9.09, 6.72], [5.46, 9.09, 9.2], [3.64, 7.28, 9.1], [3.64, 7.28, 11.86], [5.46, 9.09, 11.86], [5.46, 9.09, 14.43], [3.64, 7.28, 14.43], [3.64, 7.28, 17.0], [5.46, 9.09, 17.0], [5.46, 9.09, 19.57], [3.64, 7.28, 19.57], [3.64, 7.28, 22.15], [5.46, 9.09, 22.15], [5.45, 9.09, 24.74], [3.66, 7.26, 24.73], [3.58, 7.2, 27.25], [5.5, 9.16, 27.29], [4.97, 0.16, 46.88], [1.43, 9.01, 46.68], [1.66, 6.09, 45.67], [0.35, 1.44, 46.1], [0.31, 3.94, 45.5], [2.54, 0.27, 45.78], [2.2, 7.83, 45.56], [5.92, 1.02, 45.62], [6.12, 8.85, 46.42], [3.97, 4.97, 45.13], [4.03, 7.78, 45.55], [5.16, 2.58, 45.09], [5.85, 10.68, 44.27], [1.74, 8.47, 43.91], [6.26, 5.34, 43.9], [2.2, 3.57, 43.8], [2.62, 0.67, 43.01], [3.81, 6.21, 42.76], [4.04, 9.06, 42.72], [1.37, 6.14, 42.54], [1.91, 2.29, 42.52], [5.54, 5.98, 42.36], [5.05, 2.19, 42.43], [0.34, 10.11, 42.32], [0.19, 2.07, 42.19], [6.26, 7.61, 41.96], [5.93, 4.79, 41.06], [2.71, 2.77, 40.93], [5.25, 10.69, 40.92], [2.01, 8.66, 40.8], [1.65, 5.9, 39.83], [0.49, 0.49, 39.65], [0.34, 3.36, 39.54], [2.9, 0.35, 39.45], [2.39, 7.52, 39.43], [6.03, 0.29, 39.35], [6.53, 7.47, 39.33], [3.98, 4.46, 39.24], [4.13, 7.32, 39.14], [5.29, 1.91, 38.95], [5.66, 10.05, 38.0], [1.6, 8.04, 37.86], [6.34, 5.04, 37.85], [2.3, 3.01, 37.73], [2.66, 0.25, 36.76], [3.82, 5.76, 36.58], [3.97, 8.62, 36.47], [1.41, 5.62, 36.38], [1.92, 1.87, 36.36], [5.56, 5.56, 36.28], [5.05, 1.82, 36.26], [0.33, 9.72, 36.17], [0.18, 1.68, 36.07], [6.3, 7.18, 35.89], [5.93, 4.41, 34.92], [2.71, 2.39, 34.79], [5.25, 10.31, 34.78], [2.01, 8.28, 34.66], [1.61, 5.68, 33.14], [0.56, 0.18, 33.74], [0.36, 2.97, 33.47], [2.92, 0.08, 33.12], [2.59, 7.28, 33.3], [6.16, 10.8, 33.29], [6.47, 6.95, 33.02], [3.94, 4.09, 33.18], [4.18, 6.69, 33.74], [5.42, 1.53, 32.85], [6.13, 9.5, 31.99], [2.6, 8.37, 31.82], [5.46, 4.98, 31.37], [1.95, 2.14, 31.63], [3.23, 0.27, 29.88], [4.03, 6.5, 29.51], [4.61, 8.85, 30.13], [1.88, 5.32, 30.27], [2.08, 1.7, 29.85], [5.71, 5.58, 29.58], [5.54, 2.12, 30.24], [0.95, 9.34, 30.2], [0.41, 0.83, 29.58], [6.86, 7.01, 29.77], [7.01, 4.09, 29.49], [3.18, 3.21, 29.52]], "largest_force_eV_per_A": 0.075}, "notes_on_the_results": {"warnings": ["Ba₂TiO₄'s bare levels, and so the dipole, are those of its partly filled plane, and may be far from a real surface's. So may the line-up, where the crystals hardly bond.", "The joined cell has rearranged, moving an atom of O in Ba₂TiO₄ by 1.5 Å, and another search could end elsewhere.", "Alone, the slab of Ba₂TiO₄ has rearranged, moving an atom of Ba by 1.4 Å. Its bare levels are that slab's, and the work is measured against it."]}, "run_times": ["structure search with the learned potential PET-MAD and D3 (192 atoms): 384 s on 16 vCPUs (Intel Xeon).", "r²SCAN+rVV10 potentials and edges of a bulk crystal in our DFT code, 2 runs (2 to 28 atoms): 6 to 15 s each on 16 vCPUs (AMD EPYC, Intel Xeon).", "HSE06 band edges of a bulk crystal in our DFT code (2 atoms): 11 s on 16 vCPUs (Intel Xeon).", "HSE06 band edges of a bulk crystal in our DFT code (28 atoms): 9 s on 60 vCPUs (AMD EPYC).", "r²SCAN+rVV10 relaxation of a slab in our DFT code, 3 runs (84 to 192 atoms): 51 to 783 s each on 16 vCPUs (AMD EPYC, Intel Xeon).", "r²SCAN+rVV10 single point of a slab in our DFT code, 3 runs (84 to 192 atoms): 38 to 359 s each on 16 vCPUs (AMD EPYC, Intel Xeon)."]}